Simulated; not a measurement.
{"formula": "YAgP2Se6", "space_group": "P-31c", "property": "Raman spectrum", "method": {"name": "harmonic modes at Γ, from force constants by displacements in r²SCAN+rVV10, and Born charges and Raman tensors by perturbation theory in r²SCAN, with Placzek's formula for a powder's areas at 532 nm and 300 K, off resonance", "program": "The DFT code, with our own scripts for the modes, their symmetries and their areas", "known_error": "In our tests on 40 insulators, half of 110 measured Raman lines were met within 1.4%, and nine in ten within 7%; the line of largest area was the one that is measured strongest in 8 of 10 crystals (whose spectra we took from memory), and no efficiency was set against a measured one."}, "notes": ["Strongest means of largest area. Widths aren't calculated, and a narrow line may stand taller.", "Only a few kinds of bond are examined in naming a mode's motion, so it may also stretch others.", "The remaining notes are on the crystal's structure and ground state.", "r²SCAN+rVV10 puts Cu's and Ag's filled d levels too high, so such a compound's gap is typically 0.6 to 1.1 eV too narrow, and can close."], "caution": "Some of these results are doubtful; see the notes after them.", "values": {"lines_allowed_by_symmetry": 14, "strongest_line_cm-1": 218, "strongest_line_percent_of_area": 38, "strongest_line_efficiency_1e-9_per_cm_per_sr": 4700, "total_efficiency_1e-9_per_cm_per_sr": 12000, "lines": [{"frequency_cm-1": 22, "symmetry": "Eg", "area_percent_of_strongest": null, "kinetic_energy_and_motion": "Ag 48%, Se 41%"}, {"frequency_cm-1": 35, "symmetry": "Eg", "area_percent_of_strongest": null, "kinetic_energy_and_motion": "Ag 48%, Se 36%; stretches Ag–Se"}, {"frequency_cm-1": 71, "symmetry": "Eg", "area_percent_of_strongest": 2, "kinetic_energy_and_motion": "Se 92%; turns P₂Se₆ groups"}, {"frequency_cm-1": 98, "symmetry": "A1g", "area_percent_of_strongest": 9, "kinetic_energy_and_motion": "Se 100%; bends P₂Se₆ groups"}, {"frequency_cm-1": 104, "symmetry": "Eg", "area_percent_of_strongest": 18, "kinetic_energy_and_motion": "Se 73%, Y 22%; bends P₂Se₆ groups"}, {"frequency_cm-1": 116, "symmetry": "Eg", "area_percent_of_strongest": 1, "kinetic_energy_and_motion": "Se 92%; bends P₂Se₆ groups"}, {"frequency_cm-1": 140, "symmetry": "Eg", "area_percent_of_strongest": 17, "kinetic_energy_and_motion": "Se 82%; bends P₂Se₆ groups"}, {"frequency_cm-1": 151, "symmetry": "A1g", "area_percent_of_strongest": 51, "kinetic_energy_and_motion": "Se 98%; bends P₂Se₆ groups"}, {"frequency_cm-1": 160, "symmetry": "Eg", "area_percent_of_strongest": 32, "kinetic_energy_and_motion": "Se 95%; bends P₂Se₆ groups"}, {"frequency_cm-1": 188, "symmetry": "Eg", "area_percent_of_strongest": 26, "kinetic_energy_and_motion": "Se 54%, Y 46%; stretches Y–Se"}, {"frequency_cm-1": 218, "symmetry": "A1g", "area_percent_of_strongest": 100, "kinetic_energy_and_motion": "Se 96%; stretches P–P"}, {"frequency_cm-1": 436, "symmetry": "Eg", "area_percent_of_strongest": 2, "kinetic_energy_and_motion": "P 81%, Se 19%; stretches P–Se antisymmetrically"}, {"frequency_cm-1": 445, "symmetry": "Eg", "area_percent_of_strongest": 1, "kinetic_energy_and_motion": "P 85%; stretches P–Se antisymmetrically"}, {"frequency_cm-1": 467, "symmetry": "A1g", "area_percent_of_strongest": 6, "kinetic_energy_and_motion": "P 95%; stretches P–Se symmetrically"}], "optical_modes_by_where_symmetry_allows_them": {"Raman": "4A1g + 10Eg", "infrared": "5A2u + 9Eu", "neither Raman nor infrared": "4A1u + 6A2g"}, "mean_electronic_permittivity": 6.84}, "structure": {"cell": {"a": 6.601, "c": 13.504}, "sites": [["Ag", "2c", "1/3", "2/3", 0.25], ["Y", "2a", 0, 0, 0.25], ["P", "4f", "1/3", "2/3", 0.6663], ["Se", "12i", 0.0195, 0.3477, 0.6173]], "relaxed_in": "r²SCAN+rVV10", "starting_structure": "a guess, made by putting other elements into another crystal's structure, and relaxing or resizing it with learned potentials"}, "ground_state": {"method": "r²SCAN+rVV10", "program": "dft", "energy_above_hull_meV_per_atom": 0, "magnetic_order": "none"}, "notes_on_the_results": {"notes": ["Its lines under 50 cm⁻¹ aren't counted among the strongest, in the shares or in the efficiencies. They lie close to the laser's own line, and their areas go nearly as the inverse square of an unsure frequency. As calculated, and in percent of the strongest line above 50 cm⁻¹, those areas are under 1 at 22 and under 1 at 35 cm⁻¹.", "In the vibration at 218 cm⁻¹, with the largest move of an atom taken as 0.1 Å, the first-order changes of length include +0.08 Å for P–Se (2.19 Å long), +0.11 Å for P–P (2.26 Å long), −0.05 Å for Y–Se (2.86 Å long) and −0.03 Å for Ag–Se (2.90 Å long).", "With a least direct gap of only 1.95 eV in r²SCAN+rVV10, the Raman strengths are rough, and in our test a gap of 1.2 eV gave ZnO the wrong strongest line. They grow fast as a gap narrows, so any error in the gap shows in them, and a laser of 2.33 eV that is near the real gap, or above it, gives other strengths, by resonance.", "The lowest frequency is too near zero to tell whether the crystal would distort, since for such a vibration a real one under 20 cm⁻¹ can't be told from an imaginary one.", "A separate calculation of its harmonic spectrum, by frozen waves, found no imaginary mode at its own wavevectors."]}, "run_times": {"this_property": ["r²SCAN+rVV10 finite-difference Γ-point phonons with their ground state (20 atoms, 32 k-points): 3.0 min on 16 vCPUs (Intel Xeon).", "r²SCAN DFPT permittivity and Born charges with their ground state (20 atoms, 32 k-points, further k-points of its own for the field's response): 30 s on 16 vCPUs (AMD EPYC).", "r²SCAN DFPT Raman tensors and χ⁽²⁾ with their ground state (20 atoms, 32 k-points, 75-point k-mesh for the density and further k-points of its own for the field's response): 8.1 min on 16 vCPUs (Intel Xeon).", "Together these used 3.1 vCPU-hours."]}}